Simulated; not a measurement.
{"reaction": "SiH2I2 + CH3SH → SiHI2SCH3 + H2", "what": "Protolysis in the gas: the CH3S of CH3SH takes the place of H on Si, and that leaves with its H.", "about": "One reaction of two uncharged molecules in the gas. The first is a precursor for atomic layer or chemical vapour deposition, a fragment of one or the product of its earlier exchanges, and the other a co-reactant, etchant, by-product or radical that it may meet. Such reactions run where doses overlap, and are only analogues of those on a surface. The reaction was listed by rule, so the same pair may react faster in another way, and its molecules may never have been made. Each is taken as a monomer, though some, such as BH3 and many of Al's, dimerise. Formulas show which atoms are joined, and no multiple bonds.", "method": {"program": "PySCF 2.15.1, in Gaussian basis sets with density fitting. Elements beyond Kr have scalar-relativistic core potentials, and lighter ones no relativity.", "search": "The learned potential OrbMol-v2 searched each molecule's shapes, conformers and spins. It sought the path from random guesses with the bonds half made, and by drawing the free molecules together, and followed each saddle down on both sides. Isomers of one complex are taken to interconvert freely.", "structures": "The lowest few forms of each molecule and the lowest path's saddles were relaxed in ωB97X-D3(BJ), in def2-TZVP with def2-SVP on C and H. So were that path's intermediates, and the reactants' complex and the deepest one where the potential binds them by over 34 kJ/mol, in one whole spin. That functional also gave the harmonic vibrations (by finite differences), the dipoles, the Mayer bond orders and the Hirshfeld charges, whose free atoms are spherical, spin-restricted Hartree–Fock ones.", "energies": "Single points on those structures in def2-TZVPD, with no counterpoise correction. ωB97M-V is the main method, and each molecule has the spin that is lowest in it. Open shells are unrestricted, and so is a singlet saddle, pair's complex or molecule with a partly filled d shell, where ωB97X-D3(BJ) finds that lower. Those states were tested for stability only in that functional, from which the others start. The d⁰ molecules of Cr, Ru and Os were tested too, unless a doubt says otherwise, but are taken as open shells only where all four functionals prefer that by 8 kJ/mol or more, since exact exchange favours it. Other singlet molecules are restricted and untested. r²SCAN has no exact exchange, and usually puts barriers too low. Spin–orbit coupling is left out, but for the levels of free O, OH and halogen atoms, which are from separate first-order PBE0 runs in our DFT code.", "CCSD(T)": "On restricted Hartree–Fock orbitals with a frozen core, in def2-TZVPP, plus MP2's change on going to def2-QZVPP. It isn't extrapolated to a complete basis. Transition metals' outer s and p shells, and the d shells of Ga to Br and In to I, are correlated in these valence bases with no counterpoise correction, which overbinds their saddles and complexes (by up to 26 kJ/mol, or 39%, in a few tests in MP2).", "thermal_terms": "Ideal gases at 1 bar, of rigid rotors with unscaled harmonic vibrations, each in one conformer. The entropy of modes under about 100 cm⁻¹ is damped by Grimme's formula. All the methods share these terms.", "rates": "Transition-state theory from the free reactants over each saddle, with Eckart's tunnelling. That is in series with their meeting, as hard spheres 5 Å across, and with the products' parting, by detailed balance with such a meeting (or for a single product, with its falling apart at kT/h). They're forward rates, in the limit of high pressure, with any complex in a steady state. An error of 10 kJ/mol changes one eightfold at 300 °C. The shared entropies' error can be tenfold too, and isn't in the spread."}, "known_errors": ["Against measurements on small molecules, ωB97M-V missed three of our five marks. Its reaction enthalpies are off by 7 kJ/mol on average (8%) in 27 cases with no transition metal, which passed, and by 20 (24%) in 14 with one, which missed. Its 16 rates of abstraction are off threefold on average, which passed. Its 12 other rates are off twentyfold, and their changes between like cases by 106%, which missed. The worst are its only two of transition metals: Ti(NMe2)4 with NH3 is ten million times too slow, for no known reason, and Fe(CO)4 with H2, which changes spin, 20,000 times too fast. Its 20 activation energies are off by 7 kJ/mol (42%), which missed. In that order CCSD(T), which lacks that Ti case, is off by 6%, 16%, elevenfold, eightfold and 21%. Four more cases have no calculated rate. Nearly all the rates are of silanes and germanes, and none is of Mo, W, Ru, Rh or Ir, nor of an exchange between centres, a silylation, an addition to an oxo or a transfer of O.", "In 47 random cases with a rate, most of them small, a separate search from other random starts gave one over ten times higher in 1 (2%), by 300,000 times, and over ten times lower in 2.", "DFT refines only the potential's lowest saddle for a stage, unless that fails. "], "molecules": {"SiH2I2": {"spin": "singlet", "reacting_bonds": ["Si–H 1.48 Å, order 0.94"], "charges_e": ["Si +0.24"], "dipole_D": 0.84, "symmetry_number": 2}, "CH3SH": {"spin": "singlet", "reacting_bonds": ["H–S 1.34 Å, order 0.98"], "dipole_D": 1.59, "symmetry_number": 1}, "SiHI2SCH3": {"spin": "singlet", "reacting_bonds": ["Si–S 2.10 Å, order 1.24"], "charges_e": ["Si +0.22"], "dipole_D": 1.24, "symmetry_number": 1}, "H2": {"spin": "singlet", "reacting_bonds": ["H–H 0.76 Å, order 1.00"], "dipole_D": 0.0, "symmetry_number": 2}}, "reaction_enthalpy_at_298_K_kJ_mol": {"ωB97M-V": -54.1, "PW6B95-D3(BJ)": -58.9, "PBE0-D3(BJ)": -58.8, "r²SCAN-D4": -60.6, "CCSD(T)": -55.7, "range": "6.5 kJ/mol, 11% of their mean size", "signs": "agree"}, "of_which_zero_point_kJ_mol": -11.8, "reaction_entropy_at_298_K_J_mol_K": -46.2, "ωB97M-V_reaction_free_energy_at_1_bar_kJ_mol": {"100 °C": -36.5, "200 °C": -31.7, "300 °C": -27.2, "400 °C": -22.8}, "paths": [{"whole_spin": "singlet", "tries": 192, "path": "The lowest found. A lower one may exist.", "stages": [{"saddle_between": "the reactants' complex and the products' complex, by descents in DFT", "imaginary_mode_cm-1": "1390i", "enthalpy_over_the_free_reactants_at_298_K_kJ_mol": {"ωB97M-V": 171.0, "PW6B95-D3(BJ)": 156.7, "PBE0-D3(BJ)": 142.4, "r²SCAN-D4": 143.3, "CCSD(T)": 174.0, "range": "31.6 kJ/mol, 20% of their mean size", "signs": "agree"}, "of_which_zero_point_kJ_mol": -3.6, "entropy_at_298_K_J_mol_K": -162.2, "parting": ["Si–H 1.67 Å, order 0.60", "H–S 1.52 Å, order 0.57"], "forming": ["Si–S 2.27 Å, order 0.83", "H–H 1.18 Å, order 0.26"], "other_bonds_between_the_two": ["Si–H 1.98 Å, order 0.13"], "charge_on_the_first_reactants_atoms_e": -0.23, "structure_Å": "I 0.00 0.00 0.00; Si -1.72 0.92 -1.61; H -2.65 1.47 -2.89; H -2.16 2.07 -0.80; I -2.99 -1.15 -1.83; C 0.13 0.03 -3.92; H -0.83 -0.41 -4.23; H 0.63 -0.64 -3.20; H 0.77 0.21 -4.79; S -0.14 1.61 -3.09; H -1.62 1.77 -3.40"}]}], "rates": {"°C": [100, 200, 300, 400], "log10_rate_constant_cm3_per_molecule_and_s": {"ωB97M-V": [-38.2, -33.3, -30.1, -27.7], "PW6B95-D3(BJ)": [-36.2, -31.8, -28.8, -26.6], "PBE0-D3(BJ)": [-34.2, -30.2, -27.5, -25.5], "r²SCAN-D4": [-34.3, -30.3, -27.6, -25.6], "CCSD(T)": [-38.6, -33.7, -30.4, -28.0], "range": [4.4, 3.5, 2.9, 2.5]}, "ωB97M-V_log10_chance_per_collision": [-28.7, -23.9, -20.7, -18.4], "ωB97M-V_limited_at_300_°C_by": "a saddle", "ωB97M-V_tunnelling_factor_at_the_highest_saddle": [5.0, 2.4, 1.8, 1.5]}, "run_times": ["search over shapes, conformers and spins, with the learned potential OrbMol-v2, 4 runs (2 to 9 atoms): 12 to 24 s each on 4 vCPUs (AMD EPYC, Intel Xeon).", "ωB97X-D3(BJ) relaxations and vibrations, and single points in four functionals, in PySCF, 3 runs (2 to 6 atoms): 8 to 118 s each on 4 vCPUs (AMD EPYC).", "ωB97X-D3(BJ) relaxations and vibrations, and single points in four functionals, in PySCF (9 atoms): 592 s on 8 vCPUs (AMD EPYC).", "search for a reaction's path, with the learned potential OrbMol-v2, 2 runs (11 atoms): 188 to 424 s each on 16 vCPUs (AMD EPYC).", "ωB97X-D3(BJ) saddle search and vibrations, and single points in four functionals, in PySCF (11 atoms): 1,028 s on 8 vCPUs (AMD EPYC).", "CCSD(T) in a triple-zeta basis, and MP2 in that and a quadruple-zeta one, in PySCF, 2 runs (9 to 11 atoms): 1,168 to 1,179 s each on 16 vCPUs (AMD EPYC, Intel Xeon).", "CCSD(T) in a triple-zeta basis, and MP2 in that and a quadruple-zeta one, in PySCF (5 atoms): 122 s on 8 vCPUs (AMD EPYC).", "CCSD(T) in a triple-zeta basis, and MP2 in that and a quadruple-zeta one, in PySCF, 2 runs (2 to 6 atoms): 4 to 28 s each on 4 vCPUs (AMD EPYC)."]}